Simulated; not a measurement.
{"material": "P4/mmm MnPt(110) on P2₁/m Y₂S₃(10-1)", "family": "metals on semiconductors and insulators", "design": {"substrate": "Y2S3", "film": "MnPt", "fit": 1}, "method": "One abrupt interface between two stoichiometric slabs in vacuum, at 0 K, with the film strained to the substrate. Indices are on the axes of each space group's standard setting. Each crystal was relaxed beforehand in r²SCAN+rVV10 in VASP. The learned potential PET-MAD ranked its faces and endings, and with D3 chose the arrangement, and but for magnetic metals and some other magnets set the film's thinning and inner displacements and each slab's far face, which DFT holds as they are. r²SCAN+rVV10 in our DFT code (PAW, 480 eV, dipole correction) relaxed up to 6 Å on each side of the interface, and the same atoms of each slab alone, for up to three pairs of endings. The values are those of the pair with the highest work of separation less the cost of its two cuts, which is the potential's less what the bare slabs gain in DFT. Band edges are those of the unstrained bulk crystals in HSE06, plus any spin–orbit shift from r²SCAN in VASP, lined up by the atoms' potentials in each slab's middle, and followed to the interface along any field there.", "check_against_measurements": {"summary": "The barriers were compared with published measurements on 249 pairs, whatever face was measured and with a pair's two barriers related by its measured gap, and were 0.45 eV off for electrons and 0.53 for holes (root mean square), with the largest misses on wide gaps. Their differences between two substrates under one metal beat predicting none, though for electrons only narrowly without the gaps of over 5 eV, but those between two metals on one substrate didn't: they were 0.44 eV off against 0.38, though 70% of those measured at 0.2 eV or more had the right sign. The works were compared with those of 62 pairs, mostly from liquid drops on ceramics or glass and then raised by 28% (the median by which the solid metals' calculated surface energies exceed their liquids' measured surface tensions), and were 0.76 J/m² too high on average, most of all on nitrides, SiC and diamond, and their differences were worse than predicting none (1.04 against 0.54 J/m²). The dipole is unchecked. Where two metals' barriers were calculated to differ by 0.65 eV or more, the measured difference was typically a third of that, so a ranking of metals is the calculation's, and may not hold in real contacts. The 25 electron barriers that were calculated at 0.6 eV or less, with 1.5 eV or more for holes, were 0.5 eV too low on average. About a fifth of the library was added after this comparison: most of its magnets, ordered alloys and semimetals, every crystal of over 24 atoms, and those with Pr, Nd or a noble gas. Eleven electron barriers with those metals, seven of them Cr's, were then 0.77 eV off, or 0.43 without Cr on BN, which was 2.2 eV too low. Three more were stopped unfinished.", "properties": {"electron barrier": {"bar": "missed, with an error in a change of substrate of 0.63 eV, against a bar of 0.40 and 1.31 for predicting no change", "least_change_taken_as_resolved": "0.65 eV"}, "hole barrier": {"bar": "missed, with an error in a change of substrate of 0.80 eV, against a bar of 0.40 and 1.71 for predicting no change", "least_change_taken_as_resolved": "0.8 eV"}}, "failed": {"a barrier's change between two metals on one substrate": "an error of 0.44 eV, against a bar of 0.40 and 0.38 for predicting no change", "work of separation": "an error in a change of 1.04 J/m², against a bar of 0.45 and 0.54 for predicting no change"}}, "known_limit": "Against measurements of liquid metals on crystals with a gap, this method's works of separation did worse than predicting no change. They are those of ideal, clean faces, and can be many times the measured ones, above all on diamond, SiC and nitrides.", "warnings": ["r²SCAN often makes a magnetic metal's moments too large, as it may MnPt's.", "Only those faces of Y₂S₃ that have small cells were tried, so it may have one of lower energy.", "Nothing tests how far the two crystals would react in time, or whether this interface could be grown. Other faces, endings or oxygen contents can give very different values."], "caution": "Some of these results are doubtful; see the notes after them.", "substrate": {"formula": "Y2S3", "space_group": "P2_1/m", "lattice_lengths_A": [10.176, 4.015, 17.565], "face": "(10-1)", "cells_in_the_ending": 1, "outer_planes_before_relaxing": "YS, S at 0.5 Å, Y at 1.6 Å, YS₂ at 2.2 Å", "on_the_relaxed_bare_face": "each element's outermost atom lies at a depth of 0.0 Å for S and 0.3 Å for Y", "hse06_gap_eV": 2.34, "r2scan_rvv10_gap_without_spin_orbit_coupling_eV": 1.82, "spin_orbit_coupling_included": true, "bare_ionisation_energy_eV": 5.63, "bare_electron_affinity_eV": 3.29}, "film": {"formula": "MnPt", "space_group": "P4/mmm", "lattice_lengths_A": [2.826, 2.826, 3.649], "face": "(110)", "cells_in_the_ending": 1, "outer_planes_before_relaxing": "MnPt, MnPt at 2.0 Å", "on_the_relaxed_bare_face": "each element's outermost atom lies at a depth of 0.0 Å for Mn and 0.2 Å for Pt", "note": "The lattice lengths are the unstrained crystal's, and the bare levels the strained film's.", "bare_work_function_eV": 4.55}, "fit": "5 cells of MnPt(110) on 1 of Y₂S₃(10-1), with [1-10] along [010], in 76.0 Å² and 120 atoms; the film is strained by +3.7% and +0.5% in the plane and −2.3% along its normal", "values": {"electron_barrier_eV": 0.71, "hole_barrier_eV": 1.63, "work_of_separation_J_per_m2": 1.47, "shortest_distance_across_A": 2.34, "interface_dipole_eV": 0.55}, "standard_errors": {}, "definitions": {"electron_barrier_eV": "The substrate's conduction edge less the Fermi level.", "hole_barrier_eV": "The Fermi level less the substrate's valence edge.", "work_of_separation_J_per_m2": "The energy to part the interface into two relaxed slabs, with the film still strained.", "shortest_distance_across_A": "The shortest distance between an atom of the substrate and one of the film.", "interface_dipole_eV": "How far joining raises the film's levels against the substrate's, from where a common vacuum level puts them."}, "search": ["the learned potential PET-MAD, with D3's dispersion, relaxed 32 placings of 2 pairs of endings, and has a work of separation of 1.95 J/m² for this one", "Y₂S₃ ends, before relaxing and in one cell of its face, in YS, S at 0.5 Å, Y at 1.6 Å, YS₂ at 2.2 Å", "MnPt ends, before relaxing and in one cell of its face, in MnPt, MnPt at 2.0 Å", "MnPt's (110) is (100) on the fcc-like axes that are often used for it", "the potential has no spin, and was given V in place of Mn", "in the search, magnetic MnPt kept its bulk's structure throughout"], "other_endings": ["in the same DFT with Y₂S₃ ending in S, Y at 0.7 Å, YS at 1.6 Å, S at 2.3 Å (the cut goes through a plane of S₂, and leaves it partly filled, with S), which ranks 0.50 J/m² behind: electron barrier 0.80 eV, hole barrier 1.55 eV, dipole +0.41 eV and work of separation 0.86 J/m², with a bare ionisation energy of 5.69 eV for Y₂S₃ and Pt–S nearest across (its joined cell's furthest atom, of S, moved 0.92 Å)"], "bonding": "shortest distance across 2.34 Å (Mn–S, the film's atom first); contacts within 1.17 times their covalent radii and 0.7 Å of both atoms' shortest: Mn–S 6.6 per nm² at 2.34–2.65 Å, Pt–S 2.6 per nm² at 2.50–2.55 Å, Pt–Y 2.6 per nm² at 2.61–2.74 Å, Mn–Y 1.3 per nm² at 3.26 Å", "magnetism": ["bulk MnPt is antiferromagnetic, with 4.0 µB on Mn, which came lowest from 6 collinear starts in VASP's r²SCAN before it was relaxed, by 72 meV for each magnetic atom; longer and non-collinear orders weren't tried, and the real crystal's may differ", "in our DFT code's spheres, which differ from VASP's, its magnetic atoms nearest the interface have 3.8 to 4.3 µB on Mn, against 4.3 µB on Mn at the bare face; inside the slab they have 4.0 µB on Mn", "MnPt's cells are counted as magnetic ones, and its slab's moments needn't cancel", "with spins started as in the bulk, the joined cell has −0.4 µB, and its parts −0.1"], "moments_of_the_structures_atoms_bohr_magnetons": [-0.0, 0.0, 0.0, -0.0, 0.0, 0.0, 0.0, -0.0, 0.0, 0.0, -0.0, -0.0, 0.0, 0.0, -0.0, -0.0, -0.0, -0.0, 0.0, -0.0, 0.0, 0.0, -0.0, -0.0, -0.0, -0.0, 0.0, -0.0, 0.0, 0.0, 0.0, -0.0, -0.0, -0.0, -0.0, -0.0, 0.0, 0.0, 0.0, 0.0, -0.0, 0.0, 0.0, -0.0, -0.0, 0.0, -0.0, 0.0, 0.0, -0.0, 0.01, 0.0, -0.0, 0.01, -0.0, -0.01, -0.04, 0.1, -0.06, -0.02, -0.01, -4.26, 4.06, -0.04, 0.01, -4.05, 4.01, -0.03, -0.01, -3.98, 3.79, 0.05, -0.01, -4.26, 4.06, -0.03, 0.01, -4.04, 4.05, -0.03, 0.02, -3.98, 4.06, 0.11, -0.01, -4.26, 4.06, -0.04, 0.01, -4.05, 4.04, -0.03, 0.04, -4.04, 4.1, 0.09, -0.01, -4.26, 4.06, -0.03, 0.02, -4.03, 4.03, -0.02, 0.01, -3.93, 4.31, -0.01, -0.01, -4.26, 4.06, -0.03, 0.01, -4.03, 4.01, -0.04, 0.0, -3.96, 4.13, 0.06], "structure": {"cell_A": [[4.015, 0.0, 0.0], [0.0, 18.925, 0.0], [0.0, 0.0, 43.2]], "symbols": "S Y S Y S S Y S Y S S S Y Y S S Y Y S S S Y S Y S S Y S Y S S Y S Y S S Y S Y S S S Y Y S S Y Y S S S Y S Y S S Y S Y S Pt Mn Mn Pt Pt Mn Mn Pt Pt Mn Mn Pt Pt Mn Mn Pt Pt Mn Mn Pt Pt Mn Mn Pt Pt Mn Mn Pt Pt Mn Mn Pt Pt Mn Mn Pt Pt Mn Mn Pt Pt Mn Mn Pt Pt Mn Mn Pt Pt Mn Mn Pt Pt Mn Mn Pt Pt Mn Mn Pt", "substrate_atoms": 60, "positions_from_the_learned_potential_A": [[1.0, 8.21, 6.56], [1.0, 5.6, 6.86], [1.01, 2.93, 6.7], [3.01, 9.57, 7.91], [3.01, 5.48, 8.39], [1.0, 11.36, 8.24], [3.01, 2.66, 8.52], [1.01, 16.11, 9.4], [1.0, 13.51, 9.94], [1.0, 3.48, 10.26], [3.01, 8.26, 10.27], [3.01, 0.63, 10.46], [3.01, 5.32, 11.12], [3.01, 16.86, 11.05], [3.01, 14.17, 11.48], [1.0, 11.51, 11.84], [1.0, 8.86, 11.96], [1.01, 1.39, 12.2], [1.0, 6.22, 12.6], [1.0, 17.56, 12.96], [3.01, 3.36, 13.0], [3.01, 12.32, 13.43], [3.01, 9.43, 13.85], [1.0, 4.34, 14.71], [3.01, 14.82, 14.75], [1.0, 1.39, 15.0], [1.0, 16.45, 15.46], [1.0, 12.08, 15.53], [1.0, 9.36, 15.83], [1.0, 6.74, 16.03], [3.01, 4.09, 16.54], [3.01, 1.47, 16.74], [3.01, 17.67, 17.03], [3.01, 13.31, 17.1], [3.01, 9.44, 17.56], [1.0, 14.94, 17.82], [3.01, 6.49, 17.85], [1.0, 1.4, 18.72], [1.0, 17.44, 19.14], [1.0, 7.47, 19.56], [3.01, 12.19, 19.61], [3.01, 4.64, 19.84], [3.01, 9.38, 20.33], [3.01, 2.05, 20.48], [3.01, 18.28, 21.06], [1.01, 15.39, 20.98], [1.01, 12.69, 21.44], [1.0, 5.58, 21.41], [1.0, 10.09, 22.03], [1.0, 2.94, 22.03], [3.01, 7.28, 22.35], [3.02, 15.71, 22.68], [3.01, 13.21, 23.23], [1.0, 8.12, 24.02], [1.01, 16.86, 24.34], [1.01, 5.41, 24.43], [3.02, 18.75, 24.29], [3.01, 9.42, 25.4], [3.02, 3.58, 24.22], [1.01, 1.63, 24.59], [1.02, 3.67, 36.64], [3.02, 1.78, 36.64], [1.02, 1.78, 34.69], [3.02, 3.67, 34.69], [1.02, 3.67, 32.73], [3.02, 1.78, 32.73], [1.02, 1.78, 30.78], [3.02, 3.67, 30.78], [1.02, 3.67, 28.83], [3.02, 1.78, 28.83], [1.02, 1.78, 26.88], [3.02, 3.67, 26.88], [1.02, 7.46, 36.64], [3.02, 5.57, 36.64], [1.02, 5.57, 34.69], [3.02, 7.46, 34.69], [1.02, 7.46, 32.73], [3.02, 5.57, 32.73], [1.02, 5.57, 30.78], [3.02, 7.46, 30.78], [1.02, 7.46, 28.83], [3.02, 5.57, 28.83], [1.02, 5.57, 26.88], [3.02, 7.46, 26.88], [1.02, 11.24, 36.64], [3.02, 9.35, 36.64], [1.02, 9.35, 34.69], [3.02, 11.24, 34.69], [1.02, 11.24, 32.73], [3.02, 9.35, 32.73], [1.02, 9.35, 30.78], [3.02, 11.24, 30.78], [1.02, 11.24, 28.83], [3.02, 9.35, 28.83], [1.02, 9.35, 26.88], [3.02, 11.24, 26.88], [1.02, 15.03, 36.64], [3.02, 13.14, 36.64], [1.02, 13.14, 34.69], [3.02, 15.03, 34.69], [1.02, 15.03, 32.73], [3.02, 13.14, 32.73], [1.02, 13.14, 30.78], [3.02, 15.03, 30.78], [1.02, 15.03, 28.83], [3.02, 13.14, 28.83], [1.02, 13.14, 26.88], [3.02, 15.03, 26.88], [1.02, 18.81, 36.64], [3.02, 16.92, 36.64], [1.02, 16.92, 34.69], [3.02, 18.81, 34.69], [1.02, 18.81, 32.73], [3.02, 16.92, 32.73], [1.02, 16.92, 30.78], [3.02, 18.81, 30.78], [1.02, 18.81, 28.83], [3.02, 16.92, 28.83], [1.02, 16.92, 26.88], [3.02, 18.81, 26.88]], "relaxed_positions_A": [[1.0, 8.21, 6.56], [1.0, 5.6, 6.86], [1.01, 2.93, 6.7], [3.01, 9.57, 7.91], [3.01, 5.48, 8.39], [1.0, 11.36, 8.24], [3.01, 2.66, 8.52], [1.01, 16.11, 9.4], [1.0, 13.51, 9.94], [1.0, 3.48, 10.26], [3.01, 8.26, 10.27], [3.01, 0.63, 10.46], [3.01, 5.32, 11.12], [3.01, 16.86, 11.05], [3.01, 14.17, 11.48], [1.0, 11.51, 11.84], [1.0, 8.86, 11.96], [1.01, 1.39, 12.2], [1.0, 6.22, 12.6], [1.0, 17.56, 12.96], [3.01, 3.36, 13.0], [3.01, 12.32, 13.43], [3.01, 9.43, 13.85], [1.0, 4.34, 14.71], [3.01, 14.82, 14.75], [1.0, 1.39, 15.0], [1.0, 16.45, 15.46], [1.0, 12.08, 15.53], [1.0, 9.36, 15.83], [1.0, 6.74, 16.03], [3.01, 4.09, 16.54], [3.01, 1.47, 16.74], [3.01, 17.67, 17.03], [3.01, 13.31, 17.1], [3.01, 9.44, 17.56], [1.0, 14.94, 17.82], [3.01, 6.49, 17.85], [1.0, 1.4, 18.72], [1.0, 17.44, 19.14], [1.0, 7.47, 19.56], [3.01, 12.19, 19.61], [3.01, 4.63, 19.86], [3.01, 9.37, 20.36], [3.01, 2.04, 20.54], [3.01, 18.25, 20.95], [1.01, 15.37, 20.92], [1.0, 12.7, 21.48], [1.0, 5.55, 21.43], [1.0, 10.09, 22.05], [1.0, 2.89, 22.1], [3.01, 7.3, 22.38], [3.01, 15.8, 22.56], [3.01, 13.31, 23.23], [1.0, 8.16, 24.09], [1.01, 16.84, 24.31], [1.01, 5.38, 24.37], [3.02, 18.66, 24.72], [3.01, 9.53, 25.36], [3.02, 3.55, 24.47], [1.01, 1.58, 24.75], [1.01, 3.66, 36.86], [3.02, 1.77, 36.86], [1.01, 1.77, 34.91], [3.02, 3.66, 34.91], [1.01, 3.66, 32.96], [3.02, 1.77, 32.96], [1.01, 1.79, 31.0], [3.02, 3.7, 30.99], [1.01, 3.7, 29.04], [3.02, 1.78, 29.09], [1.01, 1.74, 27.09], [3.02, 3.65, 27.21], [1.01, 7.44, 36.86], [3.02, 5.55, 36.86], [1.01, 5.55, 34.91], [3.02, 7.44, 34.91], [1.01, 7.44, 32.96], [3.02, 5.55, 32.96], [1.01, 5.57, 30.97], [3.02, 7.44, 30.98], [1.01, 7.44, 28.97], [3.02, 5.65, 28.92], [1.01, 5.53, 26.83], [3.02, 7.58, 27.01], [1.01, 11.23, 36.86], [3.02, 9.34, 36.86], [1.01, 9.34, 34.91], [3.02, 11.23, 34.91], [1.01, 11.23, 32.96], [3.02, 9.34, 32.96], [1.01, 9.33, 30.98], [3.02, 11.23, 31.01], [1.01, 11.25, 29.07], [3.02, 9.35, 29.05], [1.01, 9.43, 27.09], [3.02, 11.27, 27.15], [1.01, 15.01, 36.86], [3.02, 13.12, 36.86], [1.01, 13.12, 34.91], [3.02, 15.01, 34.91], [1.01, 15.01, 32.96], [3.02, 13.12, 32.96], [1.01, 13.12, 31.0], [3.02, 14.98, 31.0], [1.01, 15.0, 29.03], [3.02, 13.1, 29.02], [1.01, 13.11, 26.94], [3.02, 14.95, 27.18], [1.01, 18.8, 36.86], [3.02, 16.91, 36.86], [1.01, 16.91, 34.91], [3.02, 18.8, 34.91], [1.01, 18.8, 32.96], [3.02, 16.91, 32.96], [1.01, 16.88, 31.0], [3.02, 18.78, 31.02], [1.01, 18.79, 29.11], [3.02, 16.82, 29.06], [1.01, 16.87, 26.91], [3.02, 18.71, 27.33]], "largest_force_eV_per_A": 0.078}, "notes_on_the_results": {"warnings": ["The joined cell has rearranged, moving an atom of S in Y₂S₃ by 2.9 Å, and another search could end elsewhere."]}, "run_times": ["structure search with the learned potential PET-MAD and D3 (120 atoms): 236 s on 16 vCPUs (Intel Xeon).", "r²SCAN+rVV10 potentials and edges of a bulk crystal in our DFT code (30 atoms): 10 s on 16 vCPUs (AMD EPYC).", "HSE06 band edges of a bulk crystal in our DFT code (30 atoms): 9 s on 60 vCPUs (AMD EPYC).", "r²SCAN+rVV10 relaxation of a slab in our DFT code, 5 runs (60 to 120 atoms): 64 to 3,571 s each on 16 vCPUs (AMD EPYC, Intel Xeon).", "r²SCAN+rVV10 single point of a slab in our DFT code, 2 runs (120 atoms): 203 to 212 s each on 60 vCPUs (AMD EPYC).", "r²SCAN+rVV10 single point of a slab in our DFT code, 3 runs (60 atoms): 32 to 138 s each on 16 vCPUs (AMD EPYC, Intel Xeon)."]}